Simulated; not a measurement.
{"property": "nucleation of a metal on a surface: a small cluster, flat against heaped", "metal": "Nb", "atoms": 2, "substrate": "bare TiC(100)", "series": ["Nb clusters on bare TiC(100), by the number of atoms", "Clusters of 2 atoms on bare TiC(100), by the metal", "Clusters of 2 Nb atoms, by the substrate"], "slab": "The slab was cut from the bulk crystal, with 4 atomic layers. The lowest 2 are held at the bulk's places. Its cell has 104 atoms. ", "method": "Plane-wave PAW DFT, with a dipole correction, a 3×3 k-mesh and 0.15 eV of Gaussian smearing, from which the energies are extrapolated to none. r²SCAN+rVV10 (cutoff 450 eV) chose the structures. RPBE (420 eV) and PBEsol (420 eV) relaxed those again wherever they give a value, with no wider search. All are on r²SCAN+rVV10's lattice. In the DFT code each final energy had a search for lower electronic states with collinear spins, which doesn't try every magnetic order. There is no spin–orbit, zero-point or thermal term, and no vibrations were calculated. The free atom is in each method's lowest state, which needn't be the real atom's.", "search": "The learned potentials PET-MAD-S v1.6.0 and PET-OMat-S v1.0.0 (with D3) and a third one relaxed 350 random, grown and altered starts, and any that split or came within 4.3 Å of its periodic image was dropped. r²SCAN+rVV10 at 450 eV on a 2×2 k-mesh shifted off Γ began to relax 9 of their low structures, and went on with 3, of which 2 had the full settings. A potential also chose some of the relaxations' steps, but every structure here ends on DFT's own forces (at most 0.06 eV/Å, or 0.08 in the other relaxed methods).", "definitions": "A cluster is heaped if an atom sits on top of others, or stands over 1.2 Å above one and clearly further from the slab, so an upright one counts. Any other is called flat, and can be tilted, puckered or even three-dimensional. Either may be a saddle. One under which a bond of the slab has parted counts apart, as reacted. Reactions, alloying and defects weren't searched for. But for their difference, the energies are of the lower of flat and heaped, and a positive binding is a gain.", "known_errors": "This method missed our own marks against measurements. In r²SCAN+rVV10, dimers' binding on metals had a median error of 47% (0.09 eV; always guessing the measured median gives 34%), too strong in 6 of 14, with the right sign in 10 of 11 changes over 0.1 eV. Lone atoms' binding, nearly all on metals, had a median error of 26% (0.53 eV; always guessing the measured median gives 15%), too strong in 21 of 26, with the right sign in 48 of 62 changes over 0.1 eV. Whether the flat cluster of six is the lower gave the observed wetting in 50 of 59 pairs, and wrongly said 'wets' in 9 and 'does not wet' in 0, while guessing that metals alone are wetted gets 50. No nitride, silica or passivated face was among these. A search of twice the effort from another seed, on 25 random pairs of this sort, ended over 0.1 eV lower for 8 of 129 structures and as much higher for 1 (by at most 1.2 eV, or 11% of that one's binding against free atoms). It found 6 forms that the first hadn't, and missed 3. With a denser mesh (and a metal one layer thicker) or a wider sheet, the binding per atom of 12 clusters of four against free atoms moved by at most 0.09 eV (2%). Heaped less flat moved by at most 0.11 eV (10% of its mean size), but for one case whose new search missed the lowest heap, by 2.0 eV.", "doubts": ["Some of these results are doubtful; see the notes after them."], "energies_eV": {"binding per atom, against lone adatoms": {"r²SCAN+rVV10": 0.38, "RPBE": 0.44, "PBEsol": 0.48}, "binding of the last atom, against a lone adatom": {"r²SCAN+rVV10": 0.76, "RPBE": 0.89, "PBEsol": 0.96}, "energy per atom over the bulk metal": {"r²SCAN+rVV10": 1.84, "RPBE": 1.67, "PBEsol": 1.79}, "binding per atom, against free atoms": {"r²SCAN+rVV10": 4.92, "RPBE": 4.71, "PBEsol": 5.91}}, "agreement_on_the_sign": {"binding per atom, against lone adatoms": "all 3 methods agree"}, "forms_not_found": {"heaped": "Of the heaped structures that r²SCAN+rVV10 followed, 1 became flat."}, "structures_in_r²SCAN+rVV10": {"surface_cell_ang": [[11.02, 0.0], [0.0, 11.02]], "flat": {"shape": "a line", "raised_atoms": 0, "distances_between_neighbours_ang": [2.38], "each_atom's_nearest_in_the_slab_ang": ["C 2.14, C 2.14", "C 2.14, C 2.15"], "heights_over_the_clean_slab's_highest_atom_but_H_ang": [1.95, 1.95], "largest_move_of_a_slab_atom_but_H_ang": 0.67, "bader_charge_e": 1.42, "atoms'_Hirshfeld_moments_muB": [0.0, 0.0], "moment_of_the_cell_muB": 0.0, "work_function_eV": 3.19, "binding_within_the_cluster_lifted_off_and_frozen_eV": 2.88, "binding_of_that_frozen_cluster_to_the_slab_eV": 6.97, "distance_to_its_periodic_image_ang": 8.7, "atoms_from_its_middle_ang": ["Nb 1.17 0.23 0.00", "Nb -1.17 -0.23 0.00"], "nearest_slab_atoms_ang": ["C 0.23 -1.21 -1.28", "C 1.85 1.30 -1.72", "C -2.24 0.48 -1.73", "Ti 2.46 -0.90 -2.06", "Ti -1.94 -1.76 -2.07", "Ti -0.23 1.10 -2.15"]}}, "lone_adatom": {"binding_against_the_free_atom_eV": {"r²SCAN+rVV10": 4.55, "RPBE": 4.27, "PBEsol": 5.43}, "in_r²SCAN+rVV10": {"each_atom's_nearest_in_the_slab_ang": ["C 2.01, C 2.01"], "heights_over_the_clean_slab's_highest_atom_but_H_ang": [1.73], "largest_move_of_a_slab_atom_but_H_ang": 0.34, "bader_charge_e": 0.84, "atoms'_Hirshfeld_moments_muB": [0.0], "moment_of_the_cell_muB": 0.0, "work_function_eV": 3.78}}, "free_atom's_unpaired_electrons": {"r²SCAN+rVV10": 5.0, "RPBE": 5.0, "PBEsol": 5.0}, "bulk_metal_cohesive_energy_eV": {"r²SCAN+rVV10": 6.76, "RPBE": 6.39, "PBEsol": 7.7}, "clean_slab_in_r²SCAN+rVV10": {"work_function_eV": 4.5}, "notes_on_the_results": {"doubts": ["The program questioned the state or energy of the free atom in PBEsol (fractionally_occupied_shell)."]}, "run_times": ["relaxations with a learned potential, and not DFT, 5 runs (105 to 106 atoms): 1 to 12 s each on one shared H100.", "search for a cluster's structures on the learned potential PET-MAD-S v1.6.0, 2 runs (105 to 106 atoms): 156 to 338 s each on 8 vCPUs (Intel Xeon).", "search for a cluster's structures on the learned potential PET-OMat-S v1.0.0, 2 runs (105 to 106 atoms): 123 to 281 s each on 8 vCPUs (Intel Xeon).", "r²SCAN+rVV10 points of a first look at a cluster, in the DFT code, 6 runs (105 to 106 atoms): 10 to 12 s each on one H100.", "r²SCAN+rVV10 points of a first look at a cluster (first steps chosen on PET-MAD-S v1.6.0, corrected to them), in the DFT code, 3 runs (105 to 106 atoms): 18 to 35 s each on one H100.", "r²SCAN+rVV10 points of a first look at a cluster (first steps chosen on PET-OMat-S v1.0.0, corrected to them), in the DFT code, 4 runs (106 atoms): 17 to 19 s each on one H100.", "r²SCAN+rVV10 points that relax a cluster (first steps chosen on PET-OMat-S v1.0.0, corrected to them), in the DFT code (106 atoms): 33 s on one H100.", "r²SCAN+rVV10 points that relax a cluster, with the search for lower states, in the DFT code (106 atoms): 44 s on one H100.", "r²SCAN+rVV10 points that relax a cluster, with the search for lower states (first steps chosen on PET-MAD-S v1.6.0, corrected to them), in the DFT code, 2 runs (105 to 106 atoms): 41 to 62 s each on one H100.", "RPBE points that relax a cluster, with the search for lower states, in the DFT code (106 atoms): 30 s on one H100.", "PBEsol points that relax a cluster, with the search for lower states, in the DFT code (106 atoms): 26 s on one H100.", "r²SCAN+rVV10 single points of a cluster lifted off its slab, with the search for lower states, in the DFT code (2 atoms): 18 s on one H100.", "r²SCAN+rVV10 relaxation of a clean slab (104 atoms): 403 s on 16 vCPUs (AMD EPYC).", "test of whether clusters break a slab's bonds, on the learned potential PET-MAD-S v1.6.0 (108 atoms): 145 s on 4 vCPUs (AMD EPYC).", "test of whether clusters break a slab's bonds, on the learned potential PET-OMat-S v1.0.0 (108 atoms): 102 s on 4 vCPUs (AMD EPYC).", "drawing of a cluster's random starts, 14 runs (105 to 110 atoms): 2 to 3 s each on 4 vCPUs (AMD EPYC).", "RPBE relaxation of a clean slab, 2 runs (104 atoms): 24 to 392 s each on 16 vCPUs (AMD EPYC).", "RPBE points that relax a cluster, with the search for lower states (first steps chosen on PET-MAD-S v1.6.0, corrected to them), in the DFT code (105 atoms): 34 s on one H100.", "PBEsol relaxation of a clean slab, 2 runs (104 atoms): 23 to 453 s each on 16 vCPUs (AMD EPYC).", "PBEsol points that relax a cluster, with the search for lower states (first steps chosen on PET-MAD-S v1.6.0, corrected to them), in the DFT code (105 atoms): 30 s on one H100.", "r²SCAN+rVV10 single point of a clean slab, with the search for lower states, in the DFT code (104 atoms): 398 s on 16 vCPUs (AMD EPYC).", "r²SCAN+rVV10 states of a free atom in the DFT code (1 atoms): 89 s on 8 vCPUs (AMD EPYC).", "r²SCAN+rVV10 relaxation of a bulk metal in the DFT code (1 atoms): 10 s on 8 vCPUs (AMD EPYC).", "RPBE single point of a clean slab, with the search for lower states, in the DFT code (104 atoms): 231 s on 16 vCPUs (AMD EPYC).", "RPBE states of a free atom in the DFT code (1 atoms): 17 s on 8 vCPUs (AMD EPYC).", "RPBE relaxation of a bulk metal in the DFT code (1 atoms): 8 s on 8 vCPUs (AMD EPYC).", "PBEsol single point of a clean slab, with the search for lower states, in the DFT code (104 atoms): 243 s on 16 vCPUs (AMD EPYC).", "PBEsol states of a free atom in the DFT code (1 atoms): 28 s on 8 vCPUs (AMD EPYC).", "PBEsol relaxation of a bulk metal in the DFT code (1 atoms): 8 s on 8 vCPUs (AMD EPYC)."]}